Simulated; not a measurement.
{"subject": "Diffusion of Ta along the Σ5 (310)[001] symmetric tilt boundary of Rh (fcc)", "series": ["Solutes and the host's own atoms diffusing along the Σ5 (310)[001] symmetric tilt boundary of Rh (fcc), in which the moving element changes", "Diffusion of Ta along grain boundaries of Rh (fcc), in which the boundary changes", "Diffusion of Ta along the Σ5 (310)[001] symmetric tilt boundary of metals, in which the host changes"], "method": "Plane-wave PAW r²SCAN, at a cutoff of 450 eV, with no spin–orbit coupling, zero-point energy, tunnelling or entropy. The periodic cell has 152 sites and one defect, 9.7 Å from its images. Its size is fixed, as are the atoms at its second boundary, 11.8 Å away. The perfect crystal's cell has 108 sites, and meshes that are about as dense. A learned potential proposed the defect's forms and the hops between them, some of several atoms at once, within about 4.5 Å of the boundary. An optimiser of ours then relaxed on r²SCAN's forces the forms that might be lowest, and the forms and saddles of the lowest routes, aiming at 0.03 eV/Å, on 4 k-points and with a Gaussian smearing of 0.25 eV. Those runs had no spin. It passed by those of the host's hops that the potential, corrected by the case's DFT results, put about 0.3 eV or more under their route's top. Hops in which atoms pass from site to site in a ring round the cell were left out. Each relaxed hop was traced from end to end, in steps that move no atom by more than about 1 Å, so a short one may have no points but its ends and its top. No frequencies were calculated. Each energy is a single point on 28 k-points, with a search for lower electronic states, extrapolated from a smearing of 0.15 eV. There the program solves a few k-points and interpolates to the rest, and the search's trials take a coarser mesh. The other methods are such single points on r²SCAN's deciding structures, on 28 k-points, scaled to their own volume of Rh: PBEsol (360 eV, lengths × 0.9943) and RPBE (360 eV, lengths × 1.0142). Lengths, charges and moments are r²SCAN's. A route is a chain of hops that carries Ta on without end, at least partly along the named direction, and its migration barrier is its highest point over that defect's lowest form. A guest and its vacancy or extra atom travel together, within about half the cell's width, so routes on which they part are left out. Each activation energy counts from the lowest state in its own cell, so where the boundary binds the mover it can have a higher one than the crystal and still carry more. An activation energy adds the cost of forming that defect from the lowest state of Ta in the same cell, with the host's atoms taken from or given to the perfect crystal.", "known_errors": "In random cases without a gap, a second search, twice as hard and on another potential, changed the easiest direction's value by 0.03 eV on average (2% of the mean value), and by over 0.1 eV in 4 of 32, and the other direction's by 0.02 eV on average (1% of the mean value), and by over 0.1 eV in 3 of 32. In tests, mostly of metals' grain boundaries, a new search in a cell of about twice the area changed the easiest direction's value by 0.15 eV on average (8% of the mean value), and by over 0.1 eV in 7 of 12, and the other direction's by 0.13 eV on average (6% of the mean value), and by over 0.1 eV in 3 of 11. One ordered boundary or interface at 0 K isn't a real one, which is more disordered and has many routes.", "lab_check": "This sort missed its lab check, of activation energies in metals. Differences between guests in one metal were off by 0.41 eV, or 148% of their measured size. Differences between metals' self-diffusion were off by 0.50 eV, or 54% of their measured size. Most guests' measurements are of the triple product, which includes segregation, and were compared with the route's top over the guest in the perfect crystal. The median of three of our higher-energy boundaries stood for a polycrystal. Each was taken in its easiest direction, though a real polycrystal needs the harder ones too.", "clean_boundary": {"method": "r²SCAN", "crystal": "fcc", "sigma": 5, "disorientation_deg": 36.87, "energy_J_m2": 1.458, "excess_volume_A": 0.35, "work_of_separation_J_m2": 4.14, "roomiest_hole_radius_A": 2.08, "roomiest_hole_radius_in_the_bulk_A": 1.9, "repeat_in_coincidence_cells": 1, "found_by": "A search of 3,467 trials on interatomic potentials, ranked by the learned PET-MAD, varied the grains' slide, the boundary's number of atoms and its repeat, at the crystal's composition. r²SCAN relaxed the lowest candidates, and this is the lowest of those that ended soundly, or the simplest that ties with it."}, "in_the_perfect_crystal": [{"defect": "Ta on a site", "searched": {"PET-MAD": {"starts": 5, "forms": 1}, "r²SCAN": {"forms": 1}}, "forms": [{"form": "A", "Ta": {"neighbours_A": {"Rh": [2.69, 2.69, 2.69, 2.69, 2.69, 2.69, 2.69, 2.69, 2.69, 2.69, 2.69, 2.69]}, "next_atom_beyond_those_A": 3.8, "Voronoi_volume_A3": 13.7, "from_the_nearest_Rh_site_A": 0.0, "Bader_charge_e": 1.62}, "over_the_lowest_form_eV": {"r²SCAN": 0.0}}], "lowest_form_over_the_lowest_state_of_Ta_here_eV": {"r²SCAN": 0.0, "PBEsol": 0.0, "RPBE": 0.0}}, {"defect": "Ta in place of Rh, with one Rh vacancy", "searched": {"PET-MAD": {"starts": 20, "forms": 7, "paths": 21}, "r²SCAN": {"forms": 5, "paths": 2, "further_tops_looked_at": 3}}, "forms": [{"form": "A", "Ta": {"neighbours_A": {"Rh": [2.67, 2.67, 2.67, 2.67, 2.69, 2.69, 2.7, 2.7, 2.7, 2.71, 2.71, 2.74]}, "next_atom_beyond_those_A": 3.77, "Voronoi_volume_A3": 13.8, "from_the_nearest_Rh_site_A": 0.05, "Bader_charge_e": 1.63}, "emptiest_Rh_site_before_it_was_emptied": {"neighbours_A": {"Rh": [2.69, 2.69, 2.69, 2.69, 2.69, 2.69, 2.69, 2.69, 2.69, 2.69, 2.69, 2.69]}, "next_atom_beyond_those_A": 3.8, "Voronoi_volume_A3": 13.7}, "nearest_atom_to_that_site_now_A": 2.63, "Ta_to_that_A": 5.33, "over_the_lowest_form_eV": {"r²SCAN": 0.0}}, {"form": "B", "Ta": {"neighbours_A": {"Rh": [2.69, 2.69, 2.69, 2.69, 2.69, 2.69, 2.69, 2.69, 2.69, 2.69, 2.69, 2.69]}, "next_atom_beyond_those_A": 3.8, "Voronoi_volume_A3": 13.8, "from_the_nearest_Rh_site_A": 0.0, "Bader_charge_e": 1.63}, "emptiest_Rh_site_before_it_was_emptied": {"neighbours_A": {"Rh": [2.69, 2.69, 2.69, 2.69, 2.69, 2.69, 2.69, 2.69, 2.69, 2.69, 2.69, 2.69]}, "next_atom_beyond_those_A": 3.8, "Voronoi_volume_A3": 13.7}, "nearest_atom_to_that_site_now_A": 2.62, "Ta_to_that_A": 7.11, "over_the_lowest_form_eV": {"r²SCAN": 0.07}}, {"form": "C", "Ta": {"neighbours_A": {"Rh": [2.63, 2.63, 2.63, 2.63, 2.69, 2.69, 2.72, 2.72, 2.72, 2.72, 2.74]}, "next_atom_beyond_those_A": 3.7, "Voronoi_volume_A3": 14.8, "from_the_nearest_Rh_site_A": 0.08, "Bader_charge_e": 1.62}, "emptiest_Rh_site_before_it_was_emptied": {"neighbours_A": {"Rh": [2.69, 2.69, 2.69, 2.69, 2.69, 2.69, 2.69, 2.69, 2.69, 2.69, 2.69, 2.69]}, "next_atom_beyond_those_A": 3.8, "Voronoi_volume_A3": 13.7}, "nearest_atom_to_that_site_now_A": 2.6, "Ta_to_that_A": 2.6, "over_the_lowest_form_eV": {"r²SCAN": 0.15}}, {"form": "D", "Ta": {"neighbours_A": {"Rh": [2.68, 2.68, 2.68, 2.68, 2.69, 2.69, 2.69, 2.69, 2.69, 2.69, 2.71, 2.71]}, "next_atom_beyond_those_A": 3.79, "Voronoi_volume_A3": 13.8, "from_the_nearest_Rh_site_A": 0.0, "Bader_charge_e": 1.62}, "emptiest_Rh_site_before_it_was_emptied": {"neighbours_A": {"Rh": [2.69, 2.69, 2.69, 2.69, 2.69, 2.69, 2.69, 2.69, 2.69, 2.69, 2.69, 2.69]}, "next_atom_beyond_those_A": 3.8, "Voronoi_volume_A3": 13.7}, "nearest_atom_to_that_site_now_A": 2.64, "Ta_to_that_A": 4.65, "over_the_lowest_form_eV": {"r²SCAN": 0.18}}], "lowest_form_over_the_lowest_state_of_Ta_here_eV": {"r²SCAN": 1.7, "PBEsol": 1.94, "RPBE": 1.59}, "main_hops": [{"hop": 1, "between_forms": ["C", "C"], "atoms_that_move_A": [["Ta", 2.52]], "Ta_at_the_top": {"neighbours_A": {"Rh": [2.45, 2.45, 2.45, 2.45, 2.92, 2.92, 2.92, 2.92]}, "next_atom_beyond_those_A": 3.52, "Voronoi_volume_A3": 17.2, "Bader_charge_e": 1.61}, "top_over_its_two_ends_eV": {"r²SCAN": [1.72, 1.72]}, "top_over_the_lowest_form_eV": {"r²SCAN": 1.88}}, {"hop": 2, "between_forms": ["C", "D"], "atoms_that_move_A": [["Rh", 2.62]], "Rh_at_the_top": {"neighbours_A": {"Rh": [2.46, 2.47, 2.47, 2.47, 2.88, 2.89, 2.9, 2.93]}, "next_atom_beyond_those_A": 3.48, "Voronoi_volume_A3": 17.2, "Bader_charge_e": 0.06}, "top_over_its_two_ends_eV": {"r²SCAN": [1.86, 1.83]}, "top_over_the_lowest_form_eV": {"r²SCAN": 2.01}}], "lowest_route_in_any_direction": {"hops_in_a_repeat": 7, "repeat_A": 2.69, "highest_hop": 2, "migration_barrier_eV": {"r²SCAN": 2.01, "PBEsol": 2.12, "RPBE": 1.86}}}, {"defect": "Ta as an interstitial, or on a site beside an interstitial Rh atom", "not_calculated": "The learned potential put this defect's forms, and any routes that it found, over 1 eV above another's."}], "at_the_boundary": [{"defect": "Ta on a site", "searched": {"PET-MAD": {"starts": 23, "forms": 7}, "r²SCAN": {"forms": 3}}, "forms": [{"form": "A", "Ta": {"height_A": 3.4, "neighbours_A": {"Rh": [2.63, 2.63, 2.67, 2.67, 2.68, 2.7, 2.71, 2.71, 2.72, 2.73, 2.73, 2.75]}, "next_atom_beyond_those_A": 3.78, "Voronoi_volume_A3": 13.8, "from_the_nearest_Rh_site_A": 0.09, "Bader_charge_e": 1.64}, "over_the_lowest_form_eV": {"r²SCAN": 0.0}}], "lowest_form_over_the_lowest_state_of_Ta_here_eV": {"r²SCAN": 0.0, "PBEsol": 0.0, "RPBE": 0.0}}, {"defect": "Ta in place of Rh, with one Rh vacancy", "searched": {"PET-MAD": {"starts": 167, "forms": 146, "paths": 523}, "r²SCAN": {"forms": 29, "paths": 24, "further_tops_looked_at": 23}}, "forms": [{"form": "A", "Ta": {"height_A": 2.07, "neighbours_A": {"Rh": [2.57, 2.6, 2.64, 2.65, 2.69, 2.69, 2.73, 2.79, 2.79, 2.81, 2.87, 3.1]}, "next_atom_beyond_those_A": 3.7, "Voronoi_volume_A3": 14.5, "from_the_nearest_Rh_site_A": 0.22, "Bader_charge_e": 1.62}, "emptiest_Rh_site_before_it_was_emptied": {"height_A": 1.77, "neighbours_A": {"Rh": [2.45, 2.6, 2.63, 2.63, 2.64, 2.64, 2.67, 2.67, 2.72, 2.72]}, "next_atom_beyond_those_A": 3.56, "Voronoi_volume_A3": 14.3}, "nearest_atom_to_that_site_now_A": 2.13, "Ta_to_that_A": 4.4, "over_the_lowest_form_eV": {"r²SCAN": 0.0}}, {"form": "B", "Ta": {"height_A": 2.13, "neighbours_A": {"Rh": [2.52, 2.6, 2.63, 2.68, 2.71, 2.72, 2.73, 2.74, 2.79, 2.79, 3.1]}, "next_atom_beyond_those_A": 3.69, "Voronoi_volume_A3": 15.4, "from_the_nearest_Rh_site_A": 0.16, "Bader_charge_e": 1.61}, "emptiest_Rh_site_before_it_was_emptied": {"height_A": 1.77, "neighbours_A": {"Rh": [2.45, 2.6, 2.63, 2.63, 2.64, 2.64, 2.67, 2.67, 2.72, 2.72]}, "next_atom_beyond_those_A": 3.56, "Voronoi_volume_A3": 14.3}, "nearest_atom_to_that_site_now_A": 2.18, "Ta_to_that_A": 2.59, "over_the_lowest_form_eV": {"r²SCAN": 0.11}}, {"form": "C", "Ta": {"height_A": 2.05, "neighbours_A": {"Rh": [2.57, 2.58, 2.63, 2.65, 2.7, 2.73, 2.79, 2.79, 2.82, 2.86, 3.01]}, "next_atom_beyond_those_A": 3.7, "Voronoi_volume_A3": 15.6, "from_the_nearest_Rh_site_A": 0.23, "Bader_charge_e": 1.6}, "emptiest_Rh_site_before_it_was_emptied": {"height_A": 0.58, "neighbours_A": {"Rh": [2.45, 2.59, 2.59, 2.6, 2.61, 2.7, 2.7, 2.72, 2.72]}, "next_atom_beyond_those_A": 3.22, "Voronoi_volume_A3": 14.4}, "nearest_atom_to_that_site_now_A": 2.21, "Ta_to_that_A": 2.39, "over_the_lowest_form_eV": {"r²SCAN": 0.35}}, {"form": "D", "Ta": {"height_A": 1.69, "neighbours_A": {"Rh": [2.45, 2.61, 2.64, 2.65, 2.66, 2.66, 2.68, 2.69, 2.72, 2.75]}, "next_atom_beyond_those_A": 3.47, "Voronoi_volume_A3": 14.5, "from_the_nearest_Rh_site_A": 0.08, "Bader_charge_e": 1.6}, "emptiest_Rh_site_before_it_was_emptied": {"height_A": 2.27, "neighbours_A": {"Rh": [2.59, 2.59, 2.67, 2.67, 2.68, 2.68, 2.69, 2.7, 2.71, 2.71, 2.73]}, "next_atom_beyond_those_A": 3.31, "Voronoi_volume_A3": 14.2}, "nearest_atom_to_that_site_now_A": 2.41, "Ta_to_that_A": 6.49, "over_the_lowest_form_eV": {"r²SCAN": 0.63}}, {"form": "E", "Ta": {"height_A": 1.73, "neighbours_A": {"Rh": [2.46, 2.55, 2.6, 2.63, 2.65, 2.66, 2.7, 2.72, 2.76]}, "next_atom_beyond_those_A": 3.48, "Voronoi_volume_A3": 15.6, "from_the_nearest_Rh_site_A": 0.07, "Bader_charge_e": 1.59}, "emptiest_Rh_site_before_it_was_emptied": {"height_A": 2.27, "neighbours_A": {"Rh": [2.59, 2.59, 2.67, 2.67, 2.68, 2.68, 2.69, 2.7, 2.71, 2.71, 2.73]}, "next_atom_beyond_those_A": 3.31, "Voronoi_volume_A3": 14.2}, "nearest_atom_to_that_site_now_A": 2.38, "Ta_to_that_A": 2.62, "over_the_lowest_form_eV": {"r²SCAN": 0.64}}, {"form": "F", "Ta": {"height_A": 0.54, "neighbours_A": {"Rh": [2.43, 2.59, 2.6, 2.63, 2.66, 2.66, 2.67, 2.71, 2.72]}, "next_atom_beyond_those_A": 3.1, "Voronoi_volume_A3": 14.4, "from_the_nearest_Rh_site_A": 0.1, "Bader_charge_e": 1.54}, "emptiest_Rh_site_before_it_was_emptied": {"height_A": 2.27, "neighbours_A": {"Rh": [2.59, 2.59, 2.67, 2.67, 2.68, 2.68, 2.69, 2.7, 2.71, 2.71, 2.73]}, "next_atom_beyond_those_A": 3.31, "Voronoi_volume_A3": 14.2}, "nearest_atom_to_that_site_now_A": 2.41, "Ta_to_that_A": 4.15, "over_the_lowest_form_eV": {"r²SCAN": 0.84}}, {"form": "G", "Ta": {"height_A": 0.74, "neighbours_A": {"Rh": [2.54, 2.54, 2.58, 2.58, 2.59, 2.69, 2.82, 2.86, 2.9]}, "next_atom_beyond_those_A": 3.2, "Voronoi_volume_A3": 15.3, "from_the_nearest_Rh_site_A": 0.43, "Bader_charge_e": 1.59}, "emptiest_Rh_site_before_it_was_emptied": {"height_A": 2.27, "neighbours_A": {"Rh": [2.59, 2.59, 2.67, 2.67, 2.68, 2.68, 2.69, 2.7, 2.71, 2.71, 2.73]}, "next_atom_beyond_those_A": 3.31, "Voronoi_volume_A3": 14.2}, "nearest_atom_to_that_site_now_A": 1.54, "Ta_to_that_A": 2.19, "host_atoms_well_off_their_sites": 1, "over_the_lowest_form_eV": {"r²SCAN": 0.88}}, {"form": "H", "Ta": {"height_A": 1.66, "neighbours_A": {"Rh": [2.46, 2.61, 2.66, 2.66, 2.67, 2.68, 2.68, 2.72, 2.72, 2.72]}, "next_atom_beyond_those_A": 3.35, "Voronoi_volume_A3": 14.5, "from_the_nearest_Rh_site_A": 0.15, "Bader_charge_e": 1.6}, "emptiest_Rh_site_before_it_was_emptied": {"height_A": 1.77, "neighbours_A": {"Rh": [2.45, 2.6, 2.63, 2.63, 2.64, 2.64, 2.67, 2.67, 2.72, 2.72]}, "next_atom_beyond_those_A": 3.56, "Voronoi_volume_A3": 14.3}, "nearest_atom_to_that_site_now_A": 1.55, "Ta_to_that_A": 5.87, "host_atoms_well_off_their_sites": 1, "over_the_lowest_form_eV": {"r²SCAN": 1.02}}, {"form": "I", "Ta": {"height_A": 0.52, "neighbours_A": {"Rh": [2.44, 2.58, 2.6, 2.62, 2.66, 2.68, 2.7, 2.72, 2.73, 2.99]}, "next_atom_beyond_those_A": 3.32, "Voronoi_volume_A3": 14.4, "from_the_nearest_Rh_site_A": 0.18, "Bader_charge_e": 1.56}, "emptiest_Rh_site_before_it_was_emptied": {"height_A": 1.77, "neighbours_A": {"Rh": [2.45, 2.6, 2.63, 2.63, 2.64, 2.64, 2.67, 2.67, 2.72, 2.72]}, "next_atom_beyond_those_A": 3.56, "Voronoi_volume_A3": 14.3}, "nearest_atom_to_that_site_now_A": 1.55, "Ta_to_that_A": 4.42, "host_atoms_well_off_their_sites": 1, "over_the_lowest_form_eV": {"r²SCAN": 1.16}}], "lowest_form_over_the_lowest_state_of_Ta_here_eV": {"r²SCAN": 1.37, "PBEsol": 1.44, "RPBE": 1.24}, "main_hops": [{"hop": 1, "between_forms": ["E", "B"], "atoms_that_move_A": [["Ta", 2.53]], "Ta_at_the_top": {"height_A": 1.59, "neighbours_A": {"Rh": [2.46, 2.5, 2.52, 2.65, 2.66, 2.85, 2.9, 2.99]}, "next_atom_beyond_those_A": 3.14, "Voronoi_volume_A3": 17.0, "Bader_charge_e": 1.58}, "top_over_its_two_ends_eV": {"r²SCAN": [0.3, 0.83]}, "top_over_the_lowest_form_eV": {"r²SCAN": 0.94}}, {"hop": 2, "between_forms": ["G", "C"], "atoms_that_move_A": [["Ta", 1.98], ["Rh", 1.41]], "Ta_at_the_top": {"height_A": 0.7, "neighbours_A": {"Rh": [2.49, 2.55, 2.56, 2.58, 2.59, 2.67, 2.82, 2.87]}, "next_atom_beyond_those_A": 3.3, "Voronoi_volume_A3": 15.9, "Bader_charge_e": 1.58}, "top_over_its_two_ends_eV": {"r²SCAN": [0.12, 0.66]}, "top_over_the_lowest_form_eV": {"r²SCAN": 1.01}}, {"hop": 3, "between_forms": ["E", "one that isn't listed"], "atoms_that_move_A": [["Rh", 2.28]], "Rh_at_the_top": {"height_A": 1.14, "neighbours_A": {"Rh": [2.47, 2.54, 2.56, 2.58, 2.61]}, "next_atom_beyond_those_A": 2.98, "Voronoi_volume_A3": 17.7, "Bader_charge_e": -0.0}, "top_over_the_lowest_form_eV": {"r²SCAN": 1.05}}, {"hop": 4, "between_forms": ["H", "one that isn't listed"], "atoms_that_move_A": [["Rh", 1.42]], "Rh_at_the_top": {"height_A": 1.71, "neighbours_A": {"Rh": [2.42, 2.49, 2.55, 2.69, 2.72, 2.73, 2.87, 2.91]}, "next_atom_beyond_those_A": 3.16, "Voronoi_volume_A3": 16.5, "Bader_charge_e": 0.05}, "top_over_the_lowest_form_eV": {"r²SCAN": 1.08}}, {"hop": 5, "between_forms": ["one that isn't listed", "D"], "atoms_that_move_A": [["Rh", 1.57]], "Rh_at_the_top": {"height_A": 1.64, "neighbours_A": {"Rh": [2.45, 2.49, 2.5, 2.63, 2.65, 2.88, 2.95, 2.95]}, "next_atom_beyond_those_A": 3.09, "Voronoi_volume_A3": 16.8, "Bader_charge_e": 0.03}, "top_over_the_lowest_form_eV": {"r²SCAN": 1.11}}, {"hop": 6, "between_forms": ["D", "H"], "atoms_that_move_A": [["Rh", 1.55]], "Rh_at_the_top": {"height_A": 1.6, "neighbours_A": {"Rh": [2.44, 2.5, 2.5, 2.64, 2.66, 2.83, 2.9, 2.97]}, "next_atom_beyond_those_A": 3.14, "Voronoi_volume_A3": 16.9, "Bader_charge_e": 0.04}, "top_over_its_two_ends_eV": {"r²SCAN": [0.49, 0.11]}, "top_over_the_lowest_form_eV": {"r²SCAN": 1.13}}, {"hop": 7, "between_forms": ["I", "one that isn't listed"], "atoms_that_move_A": [["Rh", 1.43]], "Rh_at_the_top": {"height_A": 1.7, "neighbours_A": {"Rh": [2.42, 2.5, 2.57, 2.68, 2.73, 2.75, 2.85, 2.91]}, "next_atom_beyond_those_A": 3.15, "Voronoi_volume_A3": 16.5, "Bader_charge_e": 0.04}, "top_over_the_lowest_form_eV": {"r²SCAN": 1.22}}, {"hop": 8, "between_forms": ["one that isn't listed", "one that isn't listed"], "atoms_that_move_A": [["Rh", 2.3]], "Rh_at_the_top": {"height_A": 1.11, "neighbours_A": {"Rh": [2.43, 2.44, 2.46]}, "next_atom_beyond_those_A": 2.81, "Voronoi_volume_A3": 17.5, "Bader_charge_e": 0.02}, "top_over_the_lowest_form_eV": {"r²SCAN": 1.26}}, {"hop": 9, "between_forms": ["F", "I"], "atoms_that_move_A": [["Rh", 1.58]], "Rh_at_the_top": {"height_A": 1.61, "neighbours_A": {"Rh": [2.45, 2.49, 2.51, 2.65, 2.65, 2.86, 2.95, 2.95]}, "next_atom_beyond_those_A": 3.14, "Voronoi_volume_A3": 16.9, "Bader_charge_e": 0.03}, "top_over_its_two_ends_eV": {"r²SCAN": [0.46, 0.14]}, "top_over_the_lowest_form_eV": {"r²SCAN": 1.3}}], "lowest_route_along_[001]": {"hops_in_a_repeat": 18, "repeat_A": {"[001]": 3.8, "[1-30]": 0.0}, "highest_hop": 6, "migration_barrier_eV": {"r²SCAN": 1.13, "PBEsol": 1.23, "RPBE": 1.05}}, "lowest_route_along_[1-30]": {"hops_in_a_repeat": 30, "repeat_A": {"[001]": 0.0, "[1-30]": 6.01}, "highest_hop": 9, "migration_barrier_eV": {"r²SCAN": 1.3, "PBEsol": 1.37, "RPBE": 1.2}}}, {"defect": "Ta as an interstitial, or on a site beside an interstitial Rh atom", "searched": {"PET-MAD": {"starts": 134, "forms": 47, "paths": 867}, "r²SCAN": {"forms": 11, "paths": 15, "further_tops_looked_at": 11}}, "forms": [{"form": "A", "Ta": {"height_A": 2.61, "neighbours_A": {"Rh": [2.71, 2.71, 2.72, 2.73, 2.73, 2.81, 2.81, 2.85, 2.87, 2.88, 2.93, 3.19, 3.2]}, "next_atom_beyond_those_A": 3.75, "Voronoi_volume_A3": 16.1, "from_the_nearest_Rh_site_A": 0.29, "Bader_charge_e": 1.63}, "Rh_atom_farthest_off_a_site": {"height_A": 1.2, "neighbours_A": {"Rh": [2.45, 2.5, 2.5, 2.54, 2.6, 2.67, 2.73, 2.75], "Ta": [2.81]}, "next_atom_beyond_those_A": 3.09, "Voronoi_volume_A3": 14.3, "from_the_nearest_Rh_site_A": 1.47}, "Ta_to_that_A": 2.81, "host_atoms_well_off_their_sites": 4, "over_the_lowest_form_eV": {"r²SCAN": 0.0}}, {"form": "B", "Ta": {"height_A": 0.42, "neighbours_A": {"Rh": [2.52, 2.55, 2.55, 2.65, 2.72, 2.92, 2.92, 2.93, 2.93, 2.93, 3.04, 3.05]}, "next_atom_beyond_those_A": 3.45, "Voronoi_volume_A3": 15.6, "from_the_nearest_Rh_site_A": 0.85, "Bader_charge_e": 1.61}, "Rh_atom_farthest_off_a_site": {"height_A": 0.59, "neighbours_A": {"Rh": [2.38, 2.47, 2.47, 2.52, 2.56, 2.56, 2.84, 2.85, 2.93, 3.02], "Ta": [2.52]}, "next_atom_beyond_those_A": 3.89, "Voronoi_volume_A3": 13.0, "from_the_nearest_Rh_site_A": 1.92}, "Ta_to_that_A": 2.52, "host_atoms_well_off_their_sites": 1, "over_the_lowest_form_eV": {"r²SCAN": 0.33}}, {"form": "C", "Ta": {"height_A": 1.25, "neighbours_A": {"Rh": [2.49, 2.5, 2.51, 2.52, 2.63, 2.69, 2.75, 2.78, 2.79]}, "next_atom_beyond_those_A": 3.09, "Voronoi_volume_A3": 14.5, "from_the_nearest_Rh_site_A": 1.46, "Bader_charge_e": 1.57}, "Rh_atom_farthest_off_a_site": {"height_A": 1.19, "neighbours_A": {"Rh": [2.46, 2.5, 2.52, 2.53, 2.63, 2.74, 2.75, 2.83, 3.08], "Ta": [2.69]}, "next_atom_beyond_those_A": 3.39, "Voronoi_volume_A3": 14.5, "from_the_nearest_Rh_site_A": 1.49}, "Ta_to_that_A": 2.69, "host_atoms_well_off_their_sites": 3, "over_the_lowest_form_eV": {"r²SCAN": 0.37}}, {"form": "D", "Ta": {"height_A": 1.69, "neighbours_A": {"Rh": [2.49, 2.6, 2.6, 2.66, 2.66, 2.67, 2.68, 2.72, 2.72, 2.74]}, "next_atom_beyond_those_A": 3.38, "Voronoi_volume_A3": 14.5, "from_the_nearest_Rh_site_A": 0.09, "Bader_charge_e": 1.6}, "Rh_atom_farthest_off_a_site": {"height_A": 0.84, "neighbours_A": {"Rh": [2.42, 2.42, 2.46, 2.5, 2.51, 2.57, 2.58, 2.69, 2.93, 2.97]}, "next_atom_beyond_those_A": 3.33, "Voronoi_volume_A3": 13.2, "from_the_nearest_Rh_site_A": 1.75}, "Ta_to_that_A": 4.44, "host_atoms_well_off_their_sites": 2, "over_the_lowest_form_eV": {"r²SCAN": 0.46}}, {"form": "E", "Ta": {"height_A": 1.01, "neighbours_A": {"Rh": [2.6, 2.67, 2.69, 2.69, 2.69, 2.73, 2.74, 2.75, 2.76, 2.8, 2.88]}, "next_atom_beyond_those_A": 3.45, "Voronoi_volume_A3": 15.1, "from_the_nearest_Rh_site_A": 0.04, "Bader_charge_e": 1.6}, "Rh_atom_farthest_off_a_site": {"height_A": 1.21, "neighbours_A": {"Rh": [2.46, 2.48, 2.49, 2.53, 2.6, 2.63, 2.73, 2.8, 2.88, 3.05]}, "next_atom_beyond_those_A": 3.42, "Voronoi_volume_A3": 14.4, "from_the_nearest_Rh_site_A": 1.53}, "Ta_to_that_A": 4.27, "host_atoms_well_off_their_sites": 4, "over_the_lowest_form_eV": {"r²SCAN": 0.47}}, {"form": "F", "Ta": {"height_A": 1.1, "neighbours_A": {"Rh": [2.44, 2.45, 2.45, 2.53, 2.58, 2.64, 2.65, 2.68]}, "next_atom_beyond_those_A": 3.15, "Voronoi_volume_A3": 13.9, "from_the_nearest_Rh_site_A": 1.44, "Bader_charge_e": 1.55}, "host_atoms_well_off_their_sites": 1, "over_the_lowest_form_eV": {"r²SCAN": 0.58}}, {"form": "G", "Ta": {"height_A": 0.24, "neighbours_A": {"Rh": [2.38, 2.52, 2.52, 2.54, 2.58, 2.58, 2.65, 2.81, 2.92, 2.93]}, "next_atom_beyond_those_A": 3.33, "Voronoi_volume_A3": 13.8, "from_the_nearest_Rh_site_A": 1.63, "Bader_charge_e": 1.56}, "host_atoms_well_off_their_sites": 2, "over_the_lowest_form_eV": {"r²SCAN": 0.76}}], "lowest_form_over_the_lowest_state_of_Ta_here_eV": {"r²SCAN": 1.09, "PBEsol": 1.02, "RPBE": 0.99}, "main_hops": [{"hop": 1, "between_forms": ["D", "C"], "atoms_that_move_A": [["Rh", 1.48], ["Ta", 1.42], ["Rh", 1.17], ["Rh", 1.15], ["Rh", 1.08]], "Ta_at_the_top": {"height_A": 1.47, "neighbours_A": {"Rh": [2.46, 2.49, 2.52, 2.52, 2.55, 2.6, 2.76, 2.95, 2.96, 2.98]}, "next_atom_beyond_those_A": 3.34, "Voronoi_volume_A3": 14.3, "Bader_charge_e": 1.57}, "top_over_its_two_ends_eV": {"r²SCAN": [0.11, 0.2]}, "top_over_the_lowest_form_eV": {"r²SCAN": 0.57}}, {"hop": 2, "between_forms": ["F", "C"], "atoms_that_move_A": [["Rh", 1.12], ["Rh", 1.1]], "Rh_at_the_top": {"height_A": 1.57, "neighbours_A": {"Rh": [2.46, 2.47, 2.47, 2.54, 2.59, 2.69, 2.88, 3.07], "Ta": [2.48]}, "next_atom_beyond_those_A": 3.12, "Voronoi_volume_A3": 14.1, "Bader_charge_e": -0.18}, "top_over_its_two_ends_eV": {"r²SCAN": [0.04, 0.25]}, "top_over_the_lowest_form_eV": {"r²SCAN": 0.62}}, {"hop": 3, "between_forms": ["E", "C"], "atoms_that_move_A": [["Rh", 1.81], ["Ta", 1.63], ["Rh", 1.52], ["Rh", 1.46], ["Rh", 1.23], ["Rh", 1.22], ["Rh", 1.18]], "Ta_at_the_top": {"height_A": 1.16, "neighbours_A": {"Rh": [2.52, 2.61, 2.62, 2.64, 2.65, 2.68, 2.69, 2.72, 2.75, 2.86, 2.87]}, "next_atom_beyond_those_A": 3.46, "Voronoi_volume_A3": 14.4, "Bader_charge_e": 1.61}, "top_over_its_two_ends_eV": {"r²SCAN": [0.25, 0.36]}, "top_over_the_lowest_form_eV": {"r²SCAN": 0.73}}, {"hop": 4, "between_forms": ["G", "F"], "atoms_that_move_A": [["Ta", 0.99], ["Rh", 0.9]], "Ta_at_the_top": {"height_A": 0.24, "neighbours_A": {"Rh": [2.38, 2.52, 2.52, 2.54, 2.58, 2.58, 2.65, 2.81, 2.92, 2.93]}, "next_atom_beyond_those_A": 3.33, "Voronoi_volume_A3": 13.8, "Bader_charge_e": 1.56}, "top": "Its higher end, as no barrier was found between the two.", "top_over_its_two_ends_eV": {"r²SCAN": [0.0, 0.17]}, "top_over_the_lowest_form_eV": {"r²SCAN": 0.76}}, {"hop": 5, "between_forms": ["G", "B"], "atoms_that_move_A": [["Rh", 1.13], ["Rh", 1.01]], "Rh_at_the_top": {"height_A": 1.12, "neighbours_A": {"Ta": [2.38], "Rh": [2.46, 2.46, 2.52, 2.63, 2.63, 2.85, 2.85, 2.9, 2.97]}, "next_atom_beyond_those_A": 3.44, "Voronoi_volume_A3": 14.2, "Bader_charge_e": -0.24}, "top": "Its higher end, as no barrier was found between the two.", "top_over_its_two_ends_eV": {"r²SCAN": [0.0, 0.42]}, "top_over_the_lowest_form_eV": {"r²SCAN": 0.76}}], "lowest_route_along_[001]": {"hops_in_a_repeat": 6, "repeat_A": {"[001]": 3.8, "[1-30]": 0.0}, "highest_hop": 2, "migration_barrier_eV": {"r²SCAN": 0.62, "PBEsol": 0.72, "RPBE": 0.56}}, "lowest_route_along_[1-30]": {"hops_in_a_repeat": 12, "repeat_A": {"[001]": 0.0, "[1-30]": 6.01}, "highest_hop": 5, "migration_barrier_eV": {"r²SCAN": 0.76, "PBEsol": 0.9, "RPBE": 0.69}}}], "result": {"in the perfect crystal": {"carried_in_r²SCAN_by": "Ta in place of Rh, with one Rh vacancy", "activation_energy_eV": {"r²SCAN": 3.71, "PBEsol": 4.05, "RPBE": 3.45}}, "along [001]": {"carried_in_r²SCAN_by": "Ta as an interstitial, or on a site beside an interstitial Rh atom", "activation_energy_eV": {"r²SCAN": 1.71, "PBEsol": 1.74, "RPBE": 1.55}}, "along [1-30]": {"carried_in_r²SCAN_by": "Ta as an interstitial, or on a site beside an interstitial Rh atom", "activation_energy_eV": {"r²SCAN": 1.84, "PBEsol": 1.92, "RPBE": 1.68}}, "segregation_energy_eV_negative_if_bound": {"r²SCAN": -0.22, "PBEsol": -0.22, "RPBE": -0.2}, "easiest_top_over_the_lowest_state_in_the_perfect_crystal_eV": {"r²SCAN": 1.48, "PBEsol": 1.52, "RPBE": 1.35}, "easiest_direction_less_the_perfect_crystal_eV": {"r²SCAN": -2.0, "PBEsol": -2.31, "RPBE": -1.9}, "agreement": "The methods agree on the sign. In r²SCAN, PBEsol and RPBE the activation energy is lower along the boundary. They span 0.41 eV, or 18% of the largest.", "with_the_segregation_energy_counted": {"about": "That difference plus the segregation energy is the change in the activation energy of the flux of Ta, while it's dilute and in equilibrium with the perfect crystal. A strongly bound one soon fills its sites, and then gains less.", "easiest_direction_less_the_perfect_crystal_eV": {"r²SCAN": -2.23, "PBEsol": -2.53, "RPBE": -2.1}, "agreement": "The methods agree on the sign. In r²SCAN, PBEsol and RPBE that flux has a lower activation energy along the boundary. They span 0.43 eV, or 17% of the largest."}, "log10_rates": {"about": "The common logarithm of (kT/h) exp(−E/kT), per second, with that activation energy as E. The prefactor is assumed, and entropies and correlation are left out, so it may be off by a few powers of ten.", "at_100_C": {"easiest direction": {"r²SCAN": -10.2, "PBEsol": -10.6, "RPBE": -8.0, "spread": 2.6}, "perfect crystal": {"r²SCAN": -37.2, "PBEsol": -41.8, "RPBE": -33.7, "spread": 8.1}}, "at_400_C": {"easiest direction": {"r²SCAN": 0.3, "PBEsol": 0.1, "RPBE": 1.5, "spread": 1.4}, "perfect crystal": {"r²SCAN": -14.6, "PBEsol": -17.2, "RPBE": -12.7, "spread": 4.5}}}}, "structures": {"of": "Ta as an interstitial, or on a site beside an interstitial Rh atom, at the boundary, relaxed in r²SCAN", "cell_A": [[7.6012, 6.0093, 0.0], [-7.6012, 6.0093, 0.0], [0.0, 0.0, 23.541]], "boundary_at_z_A": 11.77, "symbols": "Rh Rh Rh Rh Rh Rh Rh Rh Rh Rh Rh Rh Rh Rh Rh Rh Rh Rh Rh Rh Rh Rh Rh Rh Rh Rh Rh Rh Rh Rh Rh Rh Rh Rh Rh Rh Rh Rh Rh Rh Rh Rh Rh Rh Rh Rh Rh Rh Rh Rh Rh Rh Rh Rh Rh Rh Rh Rh Rh Rh Rh Rh Rh Rh Rh Rh Rh Rh Rh Rh Rh Rh Rh Rh Rh Rh Rh Rh Rh Rh Rh Rh Rh Rh Rh Rh Rh Rh Rh Rh Rh Rh Rh Rh Rh Rh Rh Rh Rh Rh Rh Rh Rh Rh Rh Rh Rh Rh Rh Rh Rh Rh Rh Rh Rh Rh Rh Rh Rh Rh Rh Rh Rh Rh Rh Rh Rh Rh Rh Rh Rh Rh Rh Rh Rh Rh Rh Rh Rh Rh Rh Rh Rh Rh Rh Rh Rh Rh Rh Rh Rh Rh Ta", "lowest_form_A": [[-1.9, 8.8, 0.58], [-3.8, 6.89, 0.99], [-1.9, 11.11, 1.77], [-1.9, 8.11, 21.77], [-3.8, 9.9, 22.55], [-1.9, 11.8, 22.96], [1.9, 2.79, 0.58], [0.0, 0.88, 0.99], [1.9, 5.11, 1.77], [1.9, 2.1, 21.77], [0.0, 3.89, 22.55], [1.9, 5.79, 22.96], [1.9, 8.8, 0.58], [0.0, 6.89, 0.99], [1.9, 11.11, 1.77], [1.9, 8.11, 21.77], [0.0, 9.9, 22.55], [1.9, 11.8, 22.96], [5.7, 8.8, 0.58], [3.8, 6.89, 0.99], [5.7, 11.11, 1.77], [5.7, 8.11, 21.77], [3.8, 9.9, 22.55], [5.7, 11.8, 22.96], [-3.8, 9.31, 2.24], [-1.9, 7.51, 2.84], [-3.8, 11.7, 3.47], [-1.9, 9.89, 4.09], [-3.8, 8.11, 4.64], [-1.9, 6.31, 5.22], [-3.82, 10.51, 5.87], [-1.91, 8.69, 6.47], [-3.79, 6.9, 7.01], [-1.96, 11.13, 7.61], [-3.8, 9.28, 8.24], [-1.86, 7.47, 8.91], [-3.81, 11.73, 9.49], [-1.95, 9.84, 9.95], [-3.81, 8.07, 10.75], [-2.05, 6.06, 11.19], [-1.93, 9.26, 12.36], [-3.79, 11.08, 12.84], [-1.92, 6.92, 13.54], [-3.81, 8.7, 14.06], [-1.91, 10.51, 14.68], [-3.81, 6.31, 15.29], [-1.92, 8.11, 15.92], [-3.81, 9.91, 16.48], [-1.9, 11.71, 17.07], [-3.81, 7.51, 17.68], [-1.9, 9.32, 18.3], [-3.8, 11.11, 18.87], [-1.9, 6.89, 19.45], [-3.8, 8.7, 20.07], [-1.9, 10.51, 20.7], [-3.8, 6.31, 21.29], [0.0, 3.3, 2.24], [1.9, 1.5, 2.84], [0.0, 5.7, 3.47], [1.9, 3.89, 4.09], [-0.01, 2.1, 4.64], [1.9, 0.3, 5.24], [0.02, 4.5, 5.86], [1.9, 2.68, 6.46], [-0.02, 0.9, 7.01], [1.9, 5.14, 7.68], [-0.0, 3.27, 8.24], [1.9, 1.44, 8.85], [0.01, 5.72, 9.49], [1.9, 3.8, 9.92], [0.01, 2.06, 10.75], [1.9, -0.01, 11.12], [1.9, 3.2, 12.34], [-0.03, 5.08, 12.84], [1.9, 0.9, 13.5], [-0.0, 2.69, 14.06], [1.9, 4.48, 14.65], [0.0, 0.3, 15.29], [1.9, 2.1, 15.88], [0.0, 3.9, 16.48], [1.9, 5.7, 17.05], [0.0, 1.5, 17.69], [1.9, 3.3, 18.29], [-0.0, 5.1, 18.87], [1.9, 0.89, 19.46], [0.0, 2.69, 20.08], [1.9, 4.51, 20.7], [-0.0, 0.3, 21.29], [0.0, 9.31, 2.26], [1.9, 7.51, 2.84], [-0.01, 11.71, 3.46], [1.9, 9.91, 4.09], [0.01, 8.1, 4.67], [1.9, 6.31, 5.25], [-0.01, 10.51, 5.84], [1.9, 8.68, 6.51], [0.03, 6.92, 7.11], [1.9, 11.09, 7.62], [-0.02, 9.3, 8.18], [0.56, 9.69, 10.57], [-0.03, 11.79, 9.34], [3.24, 9.69, 10.57], [-0.03, 7.5, 11.72], [1.9, 5.9, 11.24], [1.9, 9.24, 12.58], [0.01, 11.13, 12.86], [1.9, 6.88, 13.58], [-0.05, 8.73, 14.13], [1.9, 10.53, 14.74], [-0.01, 6.31, 15.29], [1.9, 8.12, 15.92], [-0.01, 9.92, 16.52], [1.9, 11.71, 17.09], [-0.01, 7.5, 17.68], [1.9, 9.31, 18.31], [0.0, 11.12, 18.89], [1.9, 6.89, 19.44], [-0.0, 8.7, 20.07], [1.9, 10.52, 20.7], [0.0, 6.3, 21.28], [3.8, 9.31, 2.26], [5.7, 7.51, 2.84], [3.81, 11.71, 3.46], [5.7, 9.89, 4.09], [3.79, 8.1, 4.68], [5.7, 6.31, 5.22], [3.8, 10.51, 5.84], [5.71, 8.69, 6.47], [3.76, 6.92, 7.11], [5.75, 11.13, 7.6], [3.81, 9.3, 8.18], [5.66, 7.47, 8.91], [3.82, 11.79, 9.33], [5.75, 9.85, 9.95], [3.82, 7.5, 11.71], [5.84, 6.06, 11.19], [5.72, 9.26, 12.35], [3.78, 11.13, 12.86], [5.72, 6.92, 13.54], [3.84, 8.73, 14.13], [5.7, 10.51, 14.68], [3.8, 6.31, 15.28], [5.72, 8.11, 15.92], [3.8, 9.92, 16.52], [5.69, 11.7, 17.07], [3.8, 7.5, 17.68], [5.7, 9.32, 18.3], [3.8, 11.12, 18.89], [5.7, 6.89, 19.45], [3.8, 8.7, 20.07], [5.7, 10.52, 20.7], [3.8, 6.3, 21.28], [1.9, 7.66, 9.16]], "top_of_the_easiest_route_A": [[-1.9, 8.8, 0.58], [-3.8, 6.89, 0.99], [-1.9, 11.11, 1.77], [-1.9, 8.11, 21.77], [-3.8, 9.9, 22.55], [-1.9, 11.8, 22.96], [1.9, 2.79, 0.58], [0.0, 0.88, 0.99], [1.9, 5.11, 1.77], [1.9, 2.1, 21.77], [0.0, 3.89, 22.55], [1.9, 5.79, 22.96], [1.9, 8.8, 0.58], [0.0, 6.89, 0.99], [1.9, 11.11, 1.77], [1.9, 8.11, 21.77], [0.0, 9.9, 22.55], [1.9, 11.8, 22.96], [5.7, 8.8, 0.58], [3.8, 6.89, 0.99], [5.7, 11.11, 1.77], [5.7, 8.11, 21.77], [3.8, 9.9, 22.55], [5.7, 11.8, 22.96], [-3.8, 9.31, 2.25], [-1.9, 7.51, 2.84], [-3.79, 11.71, 3.47], [-1.9, 9.9, 4.08], [-3.8, 8.11, 4.66], [-1.91, 6.32, 5.25], [-3.78, 10.52, 5.86], [-1.87, 8.71, 6.46], [-3.81, 6.92, 7.03], [-1.87, 11.15, 7.66], [-3.76, 9.29, 8.18], [-1.89, 7.48, 8.85], [-3.76, 11.76, 9.43], [-1.9, 9.83, 9.95], [-3.78, 8.08, 10.79], [-1.88, 6.16, 11.16], [-1.92, 9.21, 12.35], [-3.83, 11.12, 12.85], [-1.91, 6.9, 13.54], [-3.79, 8.7, 14.1], [-1.91, 10.49, 14.66], [-3.81, 6.31, 15.28], [-1.91, 8.11, 15.91], [-3.81, 9.91, 16.49], [-1.91, 11.7, 17.06], [-3.81, 7.5, 17.68], [-1.91, 9.31, 18.3], [-3.81, 11.11, 18.87], [-1.91, 6.89, 19.46], [-3.81, 8.7, 20.07], [-1.9, 10.51, 20.7], [-3.8, 6.3, 21.29], [0.0, 3.3, 2.26], [1.9, 1.5, 2.84], [0.0, 5.7, 3.46], [1.91, 3.89, 4.09], [0.0, 2.1, 4.68], [1.9, 0.31, 5.25], [0.0, 4.53, 5.84], [1.92, 2.7, 6.48], [-0.0, 0.91, 7.11], [1.92, 5.12, 7.61], [0.02, 3.31, 8.17], [1.82, 1.51, 8.96], [0.01, 5.83, 9.37], [2.2, 3.89, 9.97], [-0.01, 1.45, 11.74], [2.04, 0.06, 11.2], [1.94, 3.25, 12.38], [-0.04, 5.13, 12.85], [1.91, 0.9, 13.54], [0.01, 2.72, 14.12], [1.89, 4.5, 14.68], [-0.0, 0.29, 15.28], [1.9, 2.1, 15.91], [-0.01, 3.9, 16.51], [1.88, 5.69, 17.08], [-0.01, 1.49, 17.68], [1.9, 3.3, 18.3], [-0.01, 5.1, 18.89], [1.89, 0.88, 19.45], [-0.0, 2.69, 20.07], [1.9, 4.51, 20.7], [-0.0, 0.29, 21.28], [0.0, 9.31, 2.25], [1.91, 7.51, 2.83], [0.0, 11.71, 3.47], [1.9, 9.9, 4.08], [0.0, 8.11, 4.63], [1.92, 6.32, 5.23], [0.0, 10.52, 5.86], [1.88, 8.7, 6.45], [0.01, 6.92, 7.0], [1.88, 11.13, 7.64], [0.02, 9.29, 8.26], [1.96, 7.49, 8.91], [0.01, 11.68, 9.54], [1.94, 9.85, 9.98], [0.02, 8.12, 10.76], [1.82, 6.1, 11.19], [1.87, 9.23, 12.38], [-0.01, 11.02, 12.84], [1.87, 6.9, 13.55], [-0.02, 8.68, 14.07], [1.89, 10.51, 14.66], [-0.01, 6.32, 15.32], [1.88, 8.11, 15.91], [-0.01, 9.91, 16.48], [1.89, 11.7, 17.06], [-0.01, 7.51, 17.69], [1.89, 9.31, 18.3], [-0.01, 11.1, 18.87], [1.9, 6.89, 19.45], [-0.0, 8.7, 20.07], [1.9, 10.51, 20.7], [-0.0, 6.3, 21.29], [3.8, 9.31, 2.25], [5.71, 7.51, 2.84], [3.8, 11.71, 3.47], [5.7, 9.9, 4.1], [3.81, 8.11, 4.66], [5.71, 6.32, 5.25], [3.79, 10.52, 5.85], [5.71, 8.7, 6.5], [3.82, 6.91, 7.06], [5.68, 11.08, 7.67], [3.75, 9.29, 8.15], [5.77, 7.58, 9.05], [3.76, 11.84, 9.38], [5.0, 9.88, 10.2], [3.74, 7.86, 11.1], [5.6, 5.98, 11.22], [5.64, 9.22, 12.5], [3.81, 11.1, 12.82], [5.68, 6.88, 13.56], [3.73, 8.69, 14.13], [5.69, 10.52, 14.72], [3.78, 6.3, 15.29], [5.69, 8.11, 15.91], [3.78, 9.91, 16.5], [5.7, 11.7, 17.08], [3.79, 7.5, 17.68], [5.69, 9.31, 18.3], [3.79, 11.11, 18.88], [5.69, 6.89, 19.44], [3.8, 8.7, 20.07], [5.7, 10.52, 20.7], [3.8, 6.3, 21.29], [-0.18, 3.66, 10.67]]}, "run_times": ["search for forms and paths on the learned potential PET-MAD, 31 runs (107 to 153 atoms): 2 to 3,156 s each on 8 vCPUs (AMD EPYC, Intel Xeon).", "search for forms and paths on the learned potential PET-MAD, 2 runs (151 to 153 atoms): 2,056 to 3,374 s each on 16 vCPUs (AMD EPYC, Intel Xeon).", "force constants on the learned potential PET-MAD, from which DFT's optimiser starts, 31 runs (151 to 153 atoms): 43 to 403 s each on 8 vCPUs (AMD EPYC, Intel Xeon).", "r²SCAN relaxations of forms, paths and saddles in the DFT code, 37 runs (151 to 153 atoms): 12 to 179 s each on one H100.", "r²SCAN single point, with a search for lower electronic states, in the DFT code, 36 runs (107 to 153 atoms): 33 to 65 s each on one H100.", "PBEsol stresses of the perfect crystal, for its lattice, in the DFT code (1 atoms): 6 s on 16 vCPUs (AMD EPYC).", "PBEsol single point, with a search for lower electronic states, in the DFT code, 10 runs (151 to 153 atoms): 24 to 36 s each on one H100.", "RPBE stresses of the perfect crystal, for its lattice, in the DFT code (1 atoms): 5 s on 16 vCPUs (AMD EPYC).", "RPBE single point, with a search for lower electronic states, in the DFT code, 10 runs (151 to 153 atoms): 26 to 32 s each on one H100.", "r²SCAN single point, with a search for lower electronic states, in the DFT code, 2 runs (108 to 152 atoms): 39 to 40 s each on one H200.", "PBEsol single point, with a search for lower electronic states, in the DFT code (152 atoms): 24 s on one H200.", "RPBE single point, with a search for lower electronic states, in the DFT code (152 atoms): 23 s on one H200.", "r²SCAN relaxations of forms, paths and saddles in the DFT code, 8 runs (107 to 108 atoms): 324 to 1,545 s each on 8 vCPUs (AMD EPYC 9755, Intel Xeon, Intel Xeon Platinum 8259CL).", "PBEsol single point, with a search for lower electronic states, in the DFT code, 4 runs (107 to 108 atoms): 139 to 606 s each on 8 vCPUs (AMD EPYC, AMD EPYC 9755).", "RPBE single point, with a search for lower electronic states, in the DFT code, 4 runs (107 to 108 atoms): 259 to 507 s each on 8 vCPUs (AMD EPYC, AMD EPYC 9755)."]}